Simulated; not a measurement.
{"material": "P4/nmm BiOF(001) on R-3m Bi₂GeTe₄(0001)", "family": "junctions of semiconductors and insulators", "design": {"substrate": "Bi2GeTe4", "film": "BiOF", "fit": 1}, "method": "One abrupt interface between two stoichiometric slabs in vacuum, at 0 K, with the film strained to the substrate. Indices are on the axes of each space group's standard setting. Each crystal was relaxed beforehand in r²SCAN+rVV10 in VASP. The learned potential PET-MAD ranked its faces and endings, and with D3 chose the arrangement, and but for magnetic metals and some other magnets set the film's thinning and inner displacements and each slab's far face, which DFT holds as they are. r²SCAN+rVV10 in our DFT code (PAW, 480 eV, dipole correction) relaxed up to 6 Å on each side of the interface, and the same atoms of each slab alone, for up to three pairs of endings. The values are those of the pair with the highest work of separation less the cost of its two cuts, which is the potential's less what the bare slabs gain in DFT. Band edges are those of the unstrained bulk crystals in HSE06, plus any spin–orbit shift, lined up by the atoms' potentials in each slab's middle, and followed to the interface along any field there. The spin–orbit shifts of Bi₂GeTe₄ and BiOF are HSE06's own, on that build. They're how far the whole zone's edges move, against the mean potential, when the coupling is turned on.", "check_against_measurements": {"summary": "The valence offsets were compared with published measurements on 103 pairs, whatever face was measured, and the conduction offsets on 40, many of them derived from measured gaps. They were 0.91 and 0.93 eV off (root mean square). Half of the valence offsets were within 0.38 eV, but 19 missed by over 1 eV, and the worst by 3.9 eV. Sorted afterwards, those with a face that is said to be made neutral by a partly filled plane, or with a warning of a field, did no better than predicting no change, and those with a gap of over 6 eV were about 1.2 eV off. The work and the dipole are unchecked. About a fifth of the library was added after this comparison: most of its magnets, ordered alloys and semimetals, every crystal of over 24 atoms, and those with Pr, Nd or a noble gas.", "properties": {"valence offset": {"bar": "missed, with a mean error in a change of 0.92 eV, against a bar of 0.35 and 1.76 for predicting no change", "least_change_taken_as_resolved": "0.95 eV"}, "conduction offset": {"bar": "missed, with a mean error in a change of 0.70 eV, against a bar of 0.35 and 1.42 for predicting no change", "least_change_taken_as_resolved": "0.95 eV"}}}, "known_limit": "Our DFT code often warns that a k-mesh, which is shifted off Γ, lacks the crystal's symmetry. For 107 bulk crystals with that warning, the HSE06 gaps were within 0.1 eV of VASP's. Its effect on the slabs is untested.", "warnings": ["Nothing tests how far the two crystals would react in time, or whether this interface could be grown. Other faces, endings or oxygen contents can give very different values."], "caution": "Some of these results are doubtful; see the notes after them.", "substrate": {"formula": "Bi2GeTe4", "space_group": "R-3m", "lattice_lengths_A": [4.333, 4.333, 42.277], "face": "(0001)", "cells_in_the_ending": 1, "outer_planes_before_relaxing": "Te, Bi at 1.7 Å", "on_the_relaxed_bare_face": "each element's outermost atom lies at a depth of 0.0 Å for Te, 1.7 Å for Bi and 5.5 Å for Ge", "hse06_gap_eV": 0.11, "r2scan_rvv10_gap_without_spin_orbit_coupling_eV": 0.88, "spin_orbit_coupling_included": true, "bare_ionisation_energy_eV": 5.12, "bare_electron_affinity_eV": 5.01}, "film": {"formula": "BiOF", "space_group": "P4/nmm", "lattice_lengths_A": [3.729, 3.729, 6.179], "face": "(001)", "cells_in_the_ending": 1, "outer_planes_before_relaxing": "F, Bi at 0.8 Å, O₂ at 2.1 Å", "on_the_relaxed_bare_face": "each element's outermost atom lies at a depth of 0.0 Å for F, 0.8 Å for Bi and 2.1 Å for O", "note": "The lattice lengths are the unstrained crystal's, and the bare levels the strained film's.", "hse06_gap_eV": 4.09, "r2scan_rvv10_gap_without_spin_orbit_coupling_eV": 3.78, "spin_orbit_coupling_included": true, "bare_ionisation_energy_eV": 7.53, "bare_electron_affinity_eV": 3.44}, "fit": "6 cells of BiOF(001) on 5 of Bi₂GeTe₄(0001), with [010] along [10-10], in 81.3 Å² and 178 atoms; the film is strained by +0.6% and −3.2% in the plane and +1.7% along its normal", "values": {"valence_offset_eV": -2.24, "conduction_offset_eV": 1.73, "work_of_separation_J_per_m2": 0.3, "shortest_distance_across_A": 3.43, "interface_dipole_eV": 0.17, "alignment": "straddling (type I), with the lower conduction edge in Bi₂GeTe₄ and the higher valence edge in Bi₂GeTe₄"}, "standard_errors": {}, "definitions": {"valence_offset_eV": "The film's valence edge less the substrate's.", "conduction_offset_eV": "The film's conduction edge less the substrate's.", "work_of_separation_J_per_m2": "The energy to part the interface into two relaxed slabs, with the film still strained.", "shortest_distance_across_A": "The shortest distance between an atom of the substrate and one of the film.", "interface_dipole_eV": "How far joining raises the film's levels against the substrate's, from where a common vacuum level puts them."}, "search": ["the learned potential PET-MAD, with D3's dispersion, relaxed 32 placings, and has a work of separation of 0.32 J/m² for this one", "Bi₂GeTe₄ ends, before relaxing and in one cell of its face, in Te, Bi at 1.7 Å", "BiOF ends, before relaxing and in one cell of its face, in F, Bi at 0.8 Å, O₂ at 2.1 Å"], "other_endings": [], "bonding": "shortest distance across 3.43 Å (F–Te, the film's atom first); contacts within 1.17 times their covalent radii and 0.7 Å of both atoms' shortest: none", "structure": {"cell_A": [[0.0, 7.504, 0.0], [-10.831, -3.752, 0.0], [0.0, 0.0, 60.48]], "symbols": "Te Bi Te Ge Te Bi Te Te Bi Te Ge Te Bi Te Te Bi Te Ge Te Bi Te Te Bi Te Ge Te Bi Te Te Bi Te Ge Te Bi Te Te Bi Te Ge Te Bi Te Te Bi Te Ge Te Bi Te Te Bi Te Ge Te Bi Te Te Bi Te Ge Te Bi Te Te Bi Te Ge Te Bi Te F Bi O O Bi F F Bi O O Bi F F Bi O O Bi F F Bi O O Bi F F Bi O O Bi F F Bi O O Bi F F Bi O O Bi F F Bi O O Bi F F Bi O O Bi F F Bi O O Bi F F Bi O O Bi F F Bi O O Bi F F Bi O O Bi F F Bi O O Bi F F Bi O O Bi F F Bi O O Bi F F Bi O O Bi F F Bi O O Bi F", "substrate_atoms": 70, "positions_from_the_learned_potential_A": [[-6.5, 1.25, 7.91], [-10.83, 3.75, 9.65], [-8.66, 2.5, 11.76], [-6.5, 1.25, 13.39], [-10.83, 3.75, 15.04], [-8.67, 2.5, 17.13], [-6.5, 1.25, 18.88], [-6.5, 3.75, 22.0], [-8.67, 2.5, 23.75], [-6.5, 1.25, 25.84], [-8.67, -0.0, 27.49], [-8.67, 2.49, 29.13], [-6.51, 1.26, 31.21], [-8.67, 0.0, 32.96], [-2.16, 1.25, 7.91], [-6.49, 3.75, 9.65], [-4.33, 2.5, 11.76], [-2.17, 1.25, 13.39], [-6.5, 3.75, 15.04], [-4.33, 2.5, 17.13], [-2.17, 1.25, 18.88], [-2.17, 3.75, 22.0], [-4.33, 2.5, 23.75], [-2.17, 1.25, 25.84], [-4.33, -0.0, 27.49], [-4.34, 2.5, 29.12], [-2.18, 1.27, 31.24], [-4.34, 0.01, 32.97], [-4.33, 5.0, 7.91], [-8.66, 0.0, 9.65], [-6.5, -1.25, 11.76], [-4.33, 5.0, 13.39], [-8.67, -0.0, 15.04], [-6.5, -1.25, 17.13], [-4.33, 5.0, 18.88], [-4.33, -0.0, 22.0], [-6.5, -1.25, 23.75], [-4.33, 5.0, 25.84], [-6.5, 3.75, 27.49], [-6.49, -1.25, 29.12], [-4.32, 5.02, 31.23], [-6.5, 3.75, 32.93], [-8.66, -2.5, 7.91], [-2.16, 3.75, 9.65], [-10.83, -1.25, 11.76], [-8.67, -2.5, 13.39], [-2.17, 3.75, 15.04], [-10.83, -1.25, 17.13], [-8.67, -2.5, 18.88], [-8.67, -0.0, 22.0], [-10.83, -1.25, 23.75], [-8.67, -2.5, 25.84], [0.0, 0.0, 27.49], [-0.01, 2.5, 29.12], [-8.66, -2.49, 31.22], [-10.82, -3.75, 32.92], [-10.83, 1.25, 7.91], [-4.33, 0.0, 9.65], [-2.16, 6.26, 11.76], [-10.83, 1.25, 13.39], [-4.33, -0.0, 15.04], [-2.17, 6.25, 17.13], [-10.83, 1.25, 18.88], [-0.0, 7.5, 22.0], [-2.17, 6.25, 23.75], [-10.83, 1.25, 25.84], [-2.17, 3.75, 27.49], [-2.17, 6.26, 29.13], [-10.83, 1.25, 31.21], [-2.16, 3.76, 32.97], [-10.5, 0.26, 52.57], [-8.73, 1.81, 51.75], [-8.71, 0.03, 50.45], [-10.52, 1.91, 50.4], [-10.52, 0.02, 49.12], [-8.7, 1.95, 48.24], [-10.51, 0.05, 46.32], [-8.71, 1.93, 45.47], [-8.71, 0.05, 44.17], [-10.51, 1.93, 44.13], [-10.51, 0.05, 42.83], [-8.71, 1.93, 41.97], [-10.54, 0.03, 40.04], [-8.72, 2.01, 39.21], [-8.72, 0.07, 37.85], [-10.53, 1.94, 37.85], [-10.54, 0.11, 36.6], [-8.72, 2.07, 35.75], [-10.5, -3.49, 52.57], [-8.73, -1.94, 51.75], [-8.71, 3.78, 50.45], [-10.52, -1.84, 50.4], [-10.52, 3.77, 49.12], [-8.7, -1.8, 48.24], [-10.51, 3.81, 46.32], [-8.71, -1.82, 45.47], [-8.71, 3.8, 44.17], [-10.51, -1.82, 44.13], [-10.51, 3.81, 42.83], [-8.71, -1.82, 41.97], [-10.43, 3.77, 40.06], [-8.73, -1.79, 39.18], [-8.72, 3.83, 37.94], [-10.53, -1.78, 37.83], [-10.51, 3.83, 36.52], [-8.7, -2.01, 35.72], [-3.28, 4.01, 52.57], [-1.51, 5.56, 51.75], [-1.49, 3.78, 50.45], [-3.3, 5.66, 50.4], [-3.3, 3.77, 49.12], [-1.48, 5.7, 48.24], [-3.29, 3.81, 46.32], [-1.49, 5.68, 45.47], [-1.49, 3.8, 44.17], [-3.29, 5.68, 44.13], [-3.29, 3.81, 42.83], [-1.49, 5.68, 41.97], [-3.22, 3.8, 40.05], [-1.51, 5.69, 39.18], [-1.5, 3.83, 37.87], [-3.31, 5.71, 37.86], [-3.43, 3.83, 36.54], [-1.52, 5.94, 35.74], [-3.28, 0.26, 52.57], [-1.51, 1.81, 51.75], [-1.49, 0.03, 50.45], [-3.3, 1.91, 50.4], [-3.3, 0.02, 49.12], [-1.48, 1.95, 48.24], [-3.29, 0.05, 46.32], [-1.49, 1.93, 45.47], [-1.49, 0.05, 44.17], [-3.29, 1.93, 44.13], [-3.29, 0.05, 42.83], [-1.49, 1.93, 41.97], [-3.38, 0.02, 40.05], [-1.51, 2.0, 39.17], [-1.49, 0.08, 37.93], [-3.3, 1.95, 37.86], [-3.19, 0.08, 36.54], [-1.53, 1.68, 35.72], [-6.89, 4.01, 52.57], [-5.12, 5.56, 51.75], [-5.1, 3.78, 50.45], [-6.91, -1.84, 50.4], [-6.91, 3.77, 49.12], [-5.09, 5.7, 48.24], [-6.9, 3.81, 46.32], [-5.1, 5.68, 45.47], [-5.1, 3.8, 44.17], [-6.9, -1.82, 44.13], [-6.9, 3.81, 42.83], [-5.1, 5.68, 41.97], [-7.0, 3.74, 40.06], [-5.11, -1.75, 39.17], [-5.13, 3.83, 37.93], [-6.92, -1.78, 37.84], [-6.96, 3.84, 36.52], [-5.09, 5.43, 35.72], [-6.89, 0.26, 52.57], [-5.12, 1.81, 51.75], [-5.1, 0.03, 50.45], [-6.91, 1.91, 50.4], [-6.91, 0.02, 49.12], [-5.09, 1.95, 48.24], [-6.9, 0.05, 46.32], [-5.1, 1.93, 45.47], [-5.1, 0.05, 44.17], [-6.9, 1.93, 44.13], [-6.9, 0.05, 42.83], [-5.1, 1.93, 41.97], [-6.9, 0.05, 40.04], [-5.11, 1.94, 39.18], [-5.12, 0.08, 37.87], [-6.92, 1.94, 37.85], [-6.91, 0.1, 36.6], [-5.06, 2.17, 35.74]], "relaxed_positions_A": [[-6.5, 1.25, 7.91], [-10.83, 3.75, 9.65], [-8.66, 2.5, 11.76], [-6.5, 1.25, 13.39], [-10.83, 3.75, 15.04], [-8.67, 2.5, 17.13], [-6.5, 1.25, 18.88], [-6.5, 3.75, 22.0], [-8.67, 2.5, 23.75], [-6.5, 1.25, 25.84], [-8.67, 0.0, 27.49], [-8.67, 2.5, 29.13], [-6.51, 1.27, 31.21], [-8.67, 0.01, 32.96], [-2.16, 1.25, 7.91], [-6.49, 3.75, 9.65], [-4.33, 2.5, 11.76], [-2.17, 1.25, 13.39], [-6.5, 3.75, 15.04], [-4.33, 2.5, 17.13], [-2.17, 1.25, 18.88], [-2.17, 3.75, 22.0], [-4.33, 2.5, 23.75], [-2.17, 1.25, 25.84], [-4.33, 0.0, 27.49], [-4.34, 2.51, 29.14], [-2.19, 1.28, 31.24], [-4.35, 0.02, 32.97], [-4.33, 5.0, 7.91], [-8.66, 0.0, 9.65], [-6.5, -1.25, 11.76], [-4.33, 5.0, 13.39], [-8.67, 0.0, 15.04], [-6.5, -1.25, 17.13], [-4.33, 5.0, 18.88], [-4.33, 0.0, 22.0], [-6.5, -1.25, 23.75], [-4.33, 5.0, 25.84], [-6.5, 3.75, 27.49], [-6.49, -1.24, 29.13], [-4.32, 5.03, 31.23], [-6.5, 3.77, 32.93], [-8.66, -2.5, 7.91], [-2.16, 3.75, 9.65], [-10.83, -1.25, 11.76], [-8.67, -2.5, 13.39], [-2.17, 3.75, 15.04], [-10.83, -1.25, 17.13], [-8.67, -2.5, 18.88], [-8.67, 0.0, 22.0], [-10.83, -1.25, 23.75], [-8.67, -2.5, 25.84], [0.0, 0.0, 27.49], [-0.01, 2.51, 29.13], [-8.67, -2.48, 31.23], [-10.83, -3.73, 32.93], [-10.83, 1.25, 7.91], [-4.33, 0.0, 9.65], [-2.16, 6.26, 11.76], [-10.83, 1.25, 13.39], [-4.33, 0.0, 15.04], [-2.17, 6.25, 17.13], [-10.83, 1.25, 18.88], [0.0, 7.5, 22.0], [-2.17, 6.25, 23.75], [-10.83, 1.25, 25.84], [-2.17, 3.75, 27.49], [-2.17, 6.26, 29.14], [-10.83, 1.27, 31.21], [-2.16, 3.78, 32.97], [-10.52, 0.28, 52.57], [-8.74, 1.83, 51.74], [-8.73, 0.05, 50.44], [-10.54, 1.93, 50.39], [-10.54, 0.04, 49.11], [-8.72, 1.97, 48.24], [-10.53, 0.07, 46.31], [-8.72, 1.95, 45.46], [-8.72, 0.07, 44.16], [-10.53, 1.95, 44.12], [-10.53, 0.07, 42.82], [-8.73, 1.95, 41.97], [-10.53, 0.05, 40.03], [-8.72, 1.97, 39.2], [-8.73, 0.07, 37.85], [-10.53, 1.93, 37.86], [-10.54, 0.1, 36.6], [-8.73, 2.04, 35.76], [-10.52, -3.47, 52.57], [-8.74, -1.92, 51.74], [-8.73, 3.8, 50.44], [-10.54, -1.82, 50.39], [-10.54, 3.79, 49.11], [-8.72, -1.78, 48.24], [-10.53, 3.82, 46.31], [-8.72, -1.8, 45.46], [-8.72, 3.82, 44.16], [-10.53, -1.8, 44.12], [-10.53, 3.83, 42.82], [-8.73, -1.81, 41.97], [-10.47, 3.8, 40.05], [-8.73, -1.81, 39.19], [-8.72, 3.82, 37.94], [-10.53, -1.78, 37.84], [-10.51, 3.83, 36.55], [-8.71, -1.98, 35.74], [-3.3, 4.03, 52.57], [-1.52, 5.58, 51.74], [-1.51, 3.8, 50.44], [-3.32, 5.68, 50.39], [-3.32, 3.79, 49.11], [-1.5, 5.72, 48.24], [-3.3, 3.82, 46.31], [-1.5, 5.7, 45.46], [-1.5, 3.82, 44.16], [-3.31, 5.7, 44.12], [-3.31, 3.83, 42.82], [-1.51, 5.7, 41.97], [-3.26, 3.81, 40.04], [-1.51, 5.69, 39.18], [-1.5, 3.82, 37.87], [-3.31, 5.7, 37.86], [-3.4, 3.83, 36.56], [-1.52, 5.89, 35.75], [-3.3, 0.28, 52.57], [-1.52, 1.83, 51.74], [-1.51, 0.05, 50.44], [-3.32, 1.93, 50.39], [-3.32, 0.04, 49.11], [-1.5, 1.97, 48.24], [-3.3, 0.07, 46.31], [-1.5, 1.95, 45.46], [-1.5, 0.07, 44.16], [-3.31, 1.95, 44.12], [-3.31, 0.07, 42.82], [-1.51, 1.95, 41.97], [-3.35, 0.04, 40.05], [-1.5, 1.97, 39.18], [-1.49, 0.07, 37.93], [-3.3, 1.95, 37.86], [-3.22, 0.08, 36.56], [-1.53, 1.71, 35.74], [-6.91, 4.03, 52.57], [-5.13, 5.58, 51.74], [-5.12, 3.8, 50.44], [-6.93, -1.82, 50.39], [-6.93, 3.79, 49.11], [-5.11, 5.72, 48.24], [-6.92, 3.82, 46.31], [-5.11, 5.7, 45.46], [-5.11, 3.82, 44.16], [-6.92, -1.8, 44.12], [-6.92, 3.83, 42.82], [-5.12, 5.7, 41.97], [-6.97, 3.78, 40.05], [-5.11, -1.78, 39.18], [-5.13, 3.82, 37.93], [-6.92, -1.79, 37.85], [-6.94, 3.84, 36.55], [-5.1, 5.47, 35.74], [-6.91, 0.28, 52.57], [-5.13, 1.83, 51.74], [-5.12, 0.05, 50.44], [-6.93, 1.93, 50.39], [-6.93, 0.04, 49.11], [-5.11, 1.97, 48.24], [-6.92, 0.07, 46.31], [-5.11, 1.95, 45.46], [-5.11, 0.07, 44.16], [-6.92, 1.95, 44.12], [-6.92, 0.07, 42.82], [-5.12, 1.95, 41.97], [-6.91, 0.06, 40.03], [-5.11, 1.93, 39.19], [-5.11, 0.07, 37.88], [-6.92, 1.93, 37.86], [-6.91, 0.09, 36.6], [-5.08, 2.12, 35.75]], "largest_force_eV_per_A": 0.064}, "notes_on_the_results": {"warnings": ["Spin–orbit coupling may close or invert Bi₂GeTe₄'s gap, so its edges may be out by a few tenths of an eV.", "The comparison with measurements had no search of the whole zone, and took every spin–orbit shift from r²SCAN, so it doesn't test how the edges of Bi₂GeTe₄ and BiOF are found here."]}, "run_times": ["structure search with the learned potential PET-MAD and D3 (178 atoms): 431 s on 16 vCPUs (Intel Xeon).", "r²SCAN+rVV10 potentials and edges of a bulk crystal in our DFT code, 2 runs (6 to 7 atoms): 4 to 7 s each on 16 vCPUs (AMD EPYC).", "HSE06 band edges of a bulk crystal in our DFT code, 2 runs (6 to 7 atoms): 6 to 14 s each on 16 vCPUs (AMD EPYC).", "r²SCAN+rVV10 relaxation of a slab in our DFT code, 3 runs (70 to 178 atoms): 29 to 536 s each on 16 vCPUs (AMD EPYC, Intel Xeon).", "r²SCAN+rVV10 single point of a slab in our DFT code, 3 runs (70 to 178 atoms): 42 to 467 s each on 16 vCPUs (AMD EPYC, Intel Xeon).", "HSE06 band edges of Bi₂GeTe₄, at listed points and over the zone, in our DFT code (7 atoms): 21 s on 16 vCPUs (Intel Xeon).", "HSE06 band edges of Bi₂GeTe₄ over the zone, without and with spin–orbit coupling, each started from r²SCAN, in our DFT code (7 atoms): 93 s on 16 vCPUs (Intel Xeon).", "HSE06 band edges of BiOF, at listed points and over the zone, in our DFT code (6 atoms): 12 s on 16 vCPUs (AMD EPYC).", "HSE06 band edges of BiOF over the zone, without and with spin–orbit coupling, each started from r²SCAN, in our DFT code (6 atoms): 38 s on 16 vCPUs (Intel Xeon)."]}